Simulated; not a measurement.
{"property": "local vibrational modes of a defect", "host": "crystalline InGaZnO₄, with Ga and Zn ordered in rows", "formula": "InGaZnO4", "defect": "an interstitial N", "symbol": "N_i", "charge": "+3", "space_group_of_the_host": "P2/m", "series": ["Local modes of an interstitial atom in crystalline InGaZnO₄, with Ga and Zn ordered in rows", "Local modes of N_i in crystalline InGaZnO₄, with Ga and Zn ordered in rows, by charge", "Local modes of N_i(+3) across hosts"], "method": "Every value is calculated by DFT, and not measured, in the plane-wave PAW program VASP 6.6.1, and is in the meta-GGA r²SCAN unless it's under another method's name. The cell has 84 sites, on the lattice of r²SCAN in our DFT code, with one mean-value k-point, a cutoff of 500 eV and the PAW files Ga_d_GW, In_d, N_GW_new, O_GW_new and Zn_GW. Its charge has a uniform background, and its forces no correction for that. Each run began with a rough one in PBEsol, from neutral atoms, whose mismatch in charge can set off a BRMIX warning there. The form and spin that it starts from were the lowest at this charge in HSE06, in a search of many sites, shapes and spins in our DFT code, in which this charge is stable for some Fermi levels. That leaves out states whose carrier spreads into the host's bands. Such a search misses a lower form in about 4% of cases. r²SCAN relaxed that start, and moved the light atom (N#1) by ±0.02 Å along three axes. The other force constants began as the perfect supercell's in r²SCAN, with guessed springs for new bonds. Those that a local mode needs were then calculated, by further moves along it, until at least 95% of it lay along calculated moves. That analysis is by our own code. To compare methods, the screened hybrid HSE06 and the GGAs PBEsol and RPBE were each set to relax the defect in that cell, and to move it there along the highest of those modes, up to three (only the highest of a degenerate set), allowing for a small change in their shape. All keep that one lattice. Each method's own would change its values. There is no dispersion term, spin–orbit coupling, temperature or zero-point expansion of the lattice.", "lab_check": "For modes of heavier atoms, r²SCAN passed a check against 45 measured lines in semiconductors, with none in an oxide. It found no mode for one. Its harmonic values of the rest were 2.0% off on average and 9% at worst, and its changes between defects in one host were 8% off, with the right sign in 269 of the 270 that were over 3%. HSE06 was about 2% off, and PBEsol and RPBE 3 to 4% too low. Over both H and heavier atoms, 45 isotope shifts were 4.6% off. Most of the measured lines were read in abstracts, reviews and tables, and no mode in a gap of the host's bands was among them.", "known_error": "In 95 defects in oxides, nitrides and other crystals with wide gaps, a cell of about twice this size changed local modes by 0.5% on average and 2.6% at most, but for one that relaxed otherwise. A 2×2×2 k-mesh changed those of about 120 defects by 0.2% on average and 3% at most. Harder PAW files at 950 eV changed 115 defects' modes by 0.5% on average and 7% at most. Moving every atom changed three defects' by at most 0.2%. A mode near a band's edge can count as local in one cell and not in another, and one can be missed if it's weakly localised, above all in a gap, or if it lies mostly on a displaced neighbour. Under 1,000 cm⁻¹ HSE06's values, which come from its forces, are now and then rough. ", "definitions": "A local mode here lies outside the perfect crystal's phonon bands (over 1% above their top, or in a gap and 2.5% clear of them), and has at least 30% of its kinetic energy on the light atoms and their neighbours. The defect's other atoms may have modes of their own, which are given apart, and only where they were calculated and lie over 2% above the bands. The point group is that of the atoms within about 3 Å of the defect, to 0.05 Å. Modes that it makes degenerate are given as one, at their mean, since the cell's shape and its k-points can split them, and can lower the point group too. Wavenumbers are harmonic unless they're called anharmonic, and are for each element's commonest isotope. Whether a mode shows in infrared absorption or Raman scattering isn't calculated. A light atom's force constants and own wavenumbers are with every other atom held, along its three principal axes, and aren't lines of a spectrum. Its quartiles are those of the wavenumbers among which its kinetic energy along that axis is shared once all atoms move. Inside the host's bands these are rough, since they rest mostly on the perfect crystal's force constants, and are no sharp lines. A small v is a vacancy.", "notes": ["In the run with a net spin of 2 μB the energy stopped changing before the density was self-consistent, so that energy is rough.", "The partly guessed force constants suggest a further mode above the host's bands, on the defect's other atoms. It wasn't calculated, and may be false."], "structure_in_r²SCAN": {"shape": "One N lies between the sites, with 2 O at 1.25 to 1.28 Å and 1 In at 2.33 Å. Of the host's other atoms, these have drawn together: In–O from 3.38 to 2.38 Å.", "point_group": "C1", "atoms_Å": {"N#1": "0.000 0.000 0.000", "O#2": "-1.064 -0.655 0.089", "O#3": "0.336 0.203 -1.215", "In#4": "1.009 0.492 2.042", "Ga#5": "-1.225 -0.774 -2.070"}, "largest_force_left_eV/Å": 0.007}, "electrons_in_r²SCAN": {"net_spin_μB": 0, "least_gap_within_one_spin_at_the_k_point_eV": 1.05, "energies_of_other_net_spins_above_it_unrelaxed_eV": {"2 μB": 1.63}}, "top_of_the_host's_phonon_bands_in_r²SCAN": "697 cm⁻¹, from the force constants of a perfect cell of 168 sites. Those lack the long-range field of the longest longitudinal optical waves, which may lie higher, or in a gap. Without that field a gap among the optical bands can also close, and a mode in it then isn't listed.", "local_modes": [{"r²SCAN_wavenumber_cm⁻¹": 1321, "degeneracy": 1, "lies": "89% above the host's phonon bands", "motion": "It mainly stretches O#2–N#1.", "shares_of_its_kinetic_energy": {"N#1": 0.58, "O#2": 0.39, "O#3": 0.02}, "moves_for_a_longest_of_1": {"N#1": "0.81 0.51 0.29", "O#2": "-0.65 -0.40 -0.03", "O#3": "-0.05 -0.03 -0.18"}, "changes_of_bonds_with_those_moves": {"N#1–O#2": 1.69, "N#1–O#3": 0.14, "N#1–In#4": -0.72}, "isotopes_in_r²SCAN": [{"change": "¹⁵N in place of ¹⁴N at N#1", "wavenumber_cm⁻¹": 1295, "shift_cm⁻¹": -25.7}, {"change": "¹⁸O in place of ¹⁶O at O#2", "wavenumber_cm⁻¹": 1293, "shift_cm⁻¹": -28.3}], "by_method_cm⁻¹": {"r²SCAN": 1321, "HSE06": 1467, "PBEsol": 1300, "RPBE": 1281}, "methods'_range_as_%_of_their_mean": 13.8}, {"r²SCAN_wavenumber_cm⁻¹": 1205, "degeneracy": 1, "lies": "73% above the host's phonon bands", "motion": "It mainly stretches O#3–N#1.", "shares_of_its_kinetic_energy": {"N#1": 0.65, "O#3": 0.33, "O#2": 0.02}, "moves_for_a_longest_of_1": {"N#1": "-0.26 -0.16 0.95", "O#2": "0.11 0.07 -0.10", "O#3": "0.13 0.08 -0.65"}, "changes_of_bonds_with_those_moves": {"N#1–O#2": -0.5, "N#1–O#3": 1.66, "N#1–In#4": -0.7}, "isotopes_in_r²SCAN": [{"change": "¹⁵N in place of ¹⁴N at N#1", "wavenumber_cm⁻¹": 1179, "shift_cm⁻¹": -26.1}, {"change": "¹⁸O in place of ¹⁶O at O#3", "wavenumber_cm⁻¹": 1183, "shift_cm⁻¹": -21.9}], "by_method_cm⁻¹": {"r²SCAN": 1205, "HSE06": 1343, "PBEsol": 1197, "RPBE": 1144}, "methods'_range_as_%_of_their_mean": 16.3}, {"r²SCAN_wavenumber_cm⁻¹": 883, "degeneracy": 1, "lies": "27% above the host's phonon bands", "shares_of_its_kinetic_energy": {"O#3": 0.46, "O#2": 0.41, "N#1": 0.12}, "moves_for_a_longest_of_1": {"N#1": "-0.32 -0.20 -0.41", "O#2": "-0.48 -0.31 0.76", "O#3": "0.78 0.49 -0.40"}, "changes_of_bonds_with_those_moves": {"N#1–O#2": 0.27, "N#1–O#3": 0.38, "N#1–In#4": 0.56}, "isotopes_in_r²SCAN": [{"change": "¹⁵N in place of ¹⁴N at N#1", "wavenumber_cm⁻¹": 879, "shift_cm⁻¹": -4.0}], "by_method_cm⁻¹": {"r²SCAN": 883, "HSE06": 919, "PBEsol": 859, "RPBE": 846}, "methods'_range_as_%_of_their_mean": 8.3}], "light_atoms_in_r²SCAN": [{"atom": "N#1", "neighbours_Å": {"O#2": 1.252, "O#3": 1.277, "In#4": 2.33}, "principal_axes": [{"axis": "0.71 0.44 0.54", "force_constant_eV/Å²": 58.0, "own_wavenumber_cm⁻¹": 1061, "quartiles_cm⁻¹": [390, 1320, 1320]}, {"axis": "-0.46 -0.29 0.84", "force_constant_eV/Å²": 50.3, "own_wavenumber_cm⁻¹": 988, "quartiles_cm⁻¹": [220, 1210, 1210]}, {"axis": "-0.53 0.85 0.00", "force_constant_eV/Å²": 8.47, "own_wavenumber_cm⁻¹": 406, "quartiles_cm⁻¹": [270, 370, 520]}]}], "bonds_by_method_Å": {"mean from N#1 to O#2 and O#3": {"r²SCAN": 1.265, "HSE06": 1.243, "PBEsol": 1.27, "RPBE": 1.279}}, "host_crystal": {"primitive_cell_Å": ["6.6346 0.0248 0.0275", "-1.6479 2.8543 0.0000", "1.6985 0.9806 8.6074"], "supercell_matrices": {"84 sites": [[1, 2, -1], [0, -2, -1], [-1, 2, 0]]}}, "run_times": ["r²SCAN relaxation, force constants and local modes, in VASP, in the small cell (85 atoms): 4,055 s on 16 vCPUs (AMD EPYC).", "HSE06 relaxation and displacements, in VASP, in the small cell (85 atoms): 8,316 s on 32 vCPUs (AMD EPYC).", "PBEsol relaxation and displacements, in VASP, in the small cell (85 atoms): 1,191 s on 16 vCPUs (AMD EPYC).", "RPBE relaxation and displacements, in VASP, in the small cell (85 atoms): 1,384 s on 16 vCPUs (AMD EPYC).", "r²SCAN single point at another spin, in VASP, in the small cell (85 atoms): 489 s on 16 vCPUs (AMD EPYC)."]}